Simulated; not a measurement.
{"property": "nucleation of a metal on a surface: a small cluster, flat against heaped", "metal": "Pt", "atoms": 3, "substrate": "bare MgO(100)", "series": ["Pt clusters on bare MgO(100), by the number of atoms", "Clusters of 3 atoms on bare MgO(100), by the metal", "Clusters of 3 Pt atoms, by the substrate"], "slab": "The slab was cut from the bulk crystal, with 3 planes, of which the lowest is held. Its back is bare and relaxed. Its cell has 96 atoms.", "method": "Plane-wave PAW DFT, with a dipole correction, a 2×2 k-mesh shifted off Γ and 0.03 eV of Gaussian smearing, from which the energies are extrapolated to none. r²SCAN+rVV10 (cutoff 570 eV) chose the structures. PBEsol (510 eV) and rev-vdW-DF2 (510 eV) relaxed those again wherever they give a value, with no wider search. All are on r²SCAN+rVV10's lattice. In the DFT code each final energy had a search for lower electronic states with collinear spins, which doesn't try every magnetic order. There is no spin–orbit, zero-point or thermal term, and no vibrations were calculated. The free atom is in each method's lowest state, which needn't be the real atom's.", "search": "The learned potentials PET-MAD-S v1.6.0 and PET-OMat-S v1.0.0 (with D3) and a third one relaxed 370 random, grown and altered starts, and any that split or came within 4.3 Å of its periodic image was dropped. r²SCAN+rVV10 at 450 eV on a 1×1 k-mesh shifted off Γ began to relax 16 of their low structures, and went on with 6, of which 2 had the full settings. A potential also chose some of the relaxations' steps, but every structure here ends on DFT's own forces (at most 0.06 eV/Å, or 0.08 in the other relaxed methods).", "definitions": "A cluster is heaped if an atom sits on top of others, or stands over 1.2 Å above one and clearly further from the slab, so an upright one counts. Any other is called flat, and can be tilted, puckered or even three-dimensional. Either may be a saddle. One under which a bond of the slab has parted counts apart, as reacted. Reactions, alloying and defects weren't searched for. But for their difference, the energies are of the lower of flat and heaped, and a positive binding is a gain.", "known_errors": "This method missed our own marks against measurements. In r²SCAN+rVV10, dimers' binding on metals had a median error of 47% (0.09 eV; always guessing the measured median gives 34%), too strong in 6 of 14, with the right sign in 10 of 11 changes over 0.1 eV. Lone atoms' binding, nearly all on metals, had a median error of 26% (0.53 eV; always guessing the measured median gives 15%), too strong in 21 of 26, with the right sign in 48 of 62 changes over 0.1 eV. Whether the flat cluster of six is the lower gave the observed wetting in 50 of 59 pairs, and wrongly said 'wets' in 9 and 'does not wet' in 0, while guessing that metals alone are wetted gets 50. No nitride, silica or passivated face was among these. A search of twice the effort from another seed, on 25 random pairs of this sort, ended over 0.1 eV lower for 8 of 129 structures and as much higher for 1 (by at most 1.2 eV, or 11% of that one's binding against free atoms). It found 6 forms that the first hadn't, and missed 3. With a denser mesh (and a metal one layer thicker) or a wider sheet, the binding per atom of 12 clusters of four against free atoms moved by at most 0.09 eV (2%). Heaped less flat moved by at most 0.11 eV (10% of its mean size), but for one case whose new search missed the lowest heap, by 2.0 eV.", "doubts": ["Some of these results are doubtful; see the notes after them."], "energies_eV": {"heaped less flat, for the whole cluster (positive if flat is lower)": {"r²SCAN+rVV10": -0.89, "PBEsol": -0.88, "rev-vdW-DF2": -0.89}, "binding per atom, against lone adatoms": {"r²SCAN+rVV10": 1.0, "PBEsol": 1.05, "rev-vdW-DF2": 0.94}, "binding of the last atom, against a lone adatom": {"r²SCAN+rVV10": 2.15, "PBEsol": 2.28, "rev-vdW-DF2": 2.0}, "energy per atom over the bulk metal": {"r²SCAN+rVV10": 2.4, "PBEsol": 2.48, "rev-vdW-DF2": 2.31}, "binding per atom, against free atoms": {"r²SCAN+rVV10": 3.71, "PBEsol": 3.94, "rev-vdW-DF2": 3.6}}, "agreement_on_the_sign": {"heaped less flat, for the whole cluster (positive if flat is lower)": "all 3 methods agree", "binding per atom, against lone adatoms": "all 3 methods agree"}, "structures_in_r²SCAN+rVV10": {"surface_cell_ang": [[11.87, 0.0], [0.0, 11.87]], "flat": {"shape": "a line", "raised_atoms": 0, "distances_between_neighbours_ang": [2.48, 2.48], "each_atom's_nearest_in_the_slab_ang": ["O 2.06", "O 2.19", "O 2.06"], "heights_over_the_clean_slab's_highest_atom_but_H_ang": [2.01, 2.09, 2.01], "largest_move_of_a_slab_atom_but_H_ang": 0.13, "bader_charge_e": -0.87, "atoms'_Hirshfeld_moments_muB": [-0.4, 0.7, -0.4], "moment_of_the_cell_muB": 0.0, "highest_filled_and_lowest_empty_level_on_the_mesh_from_the_vacuum_eV": [-4.91, -3.93], "binding_within_the_cluster_lifted_off_and_frozen_eV": 6.15, "binding_of_that_frozen_cluster_to_the_slab_eV": 4.1, "distance_to_its_periodic_image_ang": 6.9, "atoms_from_its_middle_ang": ["Pt 0.00 -2.47 -0.03", "Pt 0.00 0.00 0.05", "Pt 0.00 2.47 -0.03"], "nearest_slab_atoms_ang": ["O 0.00 3.05 -2.01", "O 0.00 -3.07 -2.00", "O 0.00 -0.01 -2.13", "Mg -1.58 -1.47 -2.01", "Mg 1.59 -1.47 -2.01", "Mg -1.58 1.46 -2.01", "Mg 1.59 1.46 -2.01", "Mg -1.53 4.48 -2.06", "Mg 1.53 4.48 -2.06", "Mg -1.53 -4.49 -2.06", "Mg 1.53 -4.49 -2.06"]}, "heaped": {"shape": "planar", "raised_atoms": 1, "distances_between_neighbours_ang": [2.41, 2.52, 2.52], "each_atom's_nearest_in_the_slab_ang": ["O 2.10", "O 2.07", "O 4.40"], "heights_over_the_clean_slab's_highest_atom_but_H_ang": [2.03, 2.05, 4.16], "largest_move_of_a_slab_atom_but_H_ang": 0.13, "bader_charge_e": -0.56, "atoms'_Hirshfeld_moments_muB": [0.5, 0.7, 0.7], "moment_of_the_cell_muB": 2.0, "highest_filled_and_lowest_empty_level_on_the_mesh_from_the_vacuum_eV": [-4.85, -4.38], "binding_within_the_cluster_lifted_off_and_frozen_eV": 7.36, "binding_of_that_frozen_cluster_to_the_slab_eV": 3.78, "distance_to_its_periodic_image_ang": 9.3, "atoms_from_its_middle_ang": ["Pt 1.29 0.00 -0.72", "Pt -1.23 0.00 -0.70", "Pt -0.06 0.00 1.41"], "nearest_slab_atoms_ang": ["O -1.51 0.00 -2.74", "O 1.63 0.00 -2.79", "Mg 0.08 1.59 -2.72", "Mg 0.08 -1.59 -2.72", "Mg -2.96 1.53 -2.77", "Mg -2.96 -1.53 -2.77", "Mg 3.07 1.52 -2.76", "Mg 3.07 -1.52 -2.76"]}}, "lone_adatom": {"binding_against_the_free_atom_eV": {"r²SCAN+rVV10": 2.71, "PBEsol": 2.89, "rev-vdW-DF2": 2.65}, "in_r²SCAN+rVV10": {"each_atom's_nearest_in_the_slab_ang": ["O 1.95"], "heights_over_the_clean_slab's_highest_atom_but_H_ang": [1.91], "largest_move_of_a_slab_atom_but_H_ang": 0.09, "bader_charge_e": -0.4, "atoms'_Hirshfeld_moments_muB": [0.0], "moment_of_the_cell_muB": 0.0, "highest_filled_and_lowest_empty_level_on_the_mesh_from_the_vacuum_eV": [-5.0, -2.87]}}, "free_atom's_unpaired_electrons": {"r²SCAN+rVV10": 2.0, "PBEsol": 2.0, "rev-vdW-DF2": 2.0, "HSE06+D3(BJ)": 2.0}, "bulk_metal_cohesive_energy_eV": {"r²SCAN+rVV10": 6.11, "PBEsol": 6.41, "rev-vdW-DF2": 5.9}, "clean_slab_in_r²SCAN+rVV10": {"band_edges_from_the_vacuum_on_a_2x2_mesh_through_Gamma_eV": [-5.46, -1.36]}, "other_runs": "Those of the lone adatom, the clean slab and the other references are in this pair's record of two atoms, and each smaller cluster's in its own.", "notes_on_the_results": {"doubts": ["The program questioned the state or energy of the free atom in PBEsol (fractionally_occupied_shell) and the free atom in rev-vdW-DF2 (fractionally_occupied_shell)."]}, "run_times": ["relaxations with a learned potential, and not DFT, 4 runs (99 atoms): 1 to 15 s each on one shared H100.", "search for a cluster's structures on the learned potential PET-MAD-S v1.6.0 (99 atoms): 386 s on 8 vCPUs (AMD EPYC).", "search for a cluster's structures on the learned potential PET-OMat-S v1.0.0 (99 atoms): 251 s on 8 vCPUs (Intel Xeon).", "r²SCAN+rVV10 points of a first look at a cluster, in the DFT code, 6 runs (99 atoms): 136 to 413 s each on 8 vCPUs (AMD EPYC, Intel Xeon).", "r²SCAN+rVV10 points of a first look at a cluster (first steps chosen on PET-MAD-S v1.6.0, corrected to them), in the DFT code, 4 runs (99 atoms): 170 to 329 s each on 8 vCPUs (AMD EPYC, AMD EPYC 9755, Intel Xeon).", "r²SCAN+rVV10 points of a first look at a cluster (first steps chosen on PET-OMat-S v1.0.0, corrected to them), in the DFT code, 6 runs (99 atoms): 132 to 254 s each on 8 vCPUs (AMD EPYC, AMD EPYC 9755).", "r²SCAN+rVV10 points that relax a cluster (first steps chosen on PET-OMat-S v1.0.0, corrected to them), in the DFT code (99 atoms): 973 s on 8 vCPUs (Intel Xeon).", "r²SCAN+rVV10 points that relax a cluster, in the DFT code (99 atoms): 92 s on 8 vCPUs (Intel Xeon).", "r²SCAN+rVV10 points that relax a cluster (first steps chosen on PET-MAD-S v1.6.0, corrected to them), in the DFT code, 3 runs (99 atoms): 229 to 572 s each on 8 vCPUs (AMD EPYC, Intel Xeon).", "r²SCAN+rVV10 points that relax a cluster, with the search for lower states (first steps chosen on PET-MAD-S v1.6.0, corrected to them), in the DFT code, 2 runs (99 atoms): 330 to 1,542 s each on 16 vCPUs (AMD EPYC 9R45, Intel Xeon).", "PBEsol points that relax a cluster, with the search for lower states (first steps chosen on PET-MAD-S v1.6.0, corrected to them), in the DFT code, 2 runs (99 atoms): 422 to 600 s each on 16 vCPUs (AMD EPYC).", "rev-vdW-DF2 points that relax a cluster, with the search for lower states (first steps chosen on PET-MAD-S v1.6.0, corrected to them), in the DFT code, 2 runs (99 atoms): 210 to 720 s each on 16 vCPUs (AMD EPYC, Intel Xeon 6975P-C).", "r²SCAN+rVV10 single points of a cluster lifted off its slab, with the search for lower states, in the DFT code, 2 runs (3 atoms): 228 to 521 s each on 8 vCPUs (AMD EPYC 9755)."]}